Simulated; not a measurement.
{"material": "Fm-3m ZrO₂(111) on R-3 Ba₂BiSbO₆(0001)", "family": "junctions of semiconductors and insulators", "design": {"substrate": "Ba2BiSbO6", "film": "ZrO2 Fm-3m", "fit": 1}, "method": "One abrupt interface between two stoichiometric slabs in vacuum, at 0 K, with the film strained to the substrate. Each crystal was relaxed beforehand in r²SCAN+rVV10 in VASP. The learned potential PET-MAD ranked its faces and endings, and with D3 chose the arrangement, and but for a ferromagnet set the film's thinning and inner displacements and each slab's far face, which DFT holds as they are. r²SCAN+rVV10 in our DFT code (PAW, 480 eV, dipole correction) relaxed up to 6 Å on each side of the interface, and the same atoms of each slab alone, for up to three pairs of endings. The values are those of the pair with the highest work of separation less what its two cuts cost in the potential. Band edges are those of the unstrained bulk crystals in HSE06, plus any spin–orbit shift from r²SCAN in VASP, lined up by the atoms' potentials in each slab's middle, and followed to the interface along any field there.", "check_against_measurements": {"summary": "The valence offsets were compared with published measurements on 103 pairs, whatever face was measured, and the conduction offsets on 40, many of them derived from measured gaps. They were 0.91 and 0.93 eV off (root mean square). Half of the valence offsets were within 0.38 eV, but 19 missed by over 1 eV, and the worst by 3.9 eV. Sorted afterwards, those with a face that is said to be made neutral by a partly filled plane, or with a warning of a field, did no better than predicting no change, and those with a gap of over 6 eV were about 1.2 eV off. The work and the dipole are unchecked. About a fifth of the library was added after this comparison: most of its magnets, ordered alloys and semimetals, every crystal of over 24 atoms, and those with Pr, Nd or a noble gas.", "properties": {"valence offset": {"bar": "missed, with a mean error in a change of 0.92 eV, against a bar of 0.35 and 1.76 for predicting no change", "least_change_taken_as_resolved": "0.95 eV"}, "conduction offset": {"bar": "missed, with a mean error in a change of 0.70 eV, against a bar of 0.35 and 1.42 for predicting no change", "least_change_taken_as_resolved": "0.95 eV"}}}, "warnings": ["Ba₂BiSbO₆'s bare levels, and so the dipole, are those of its partly filled plane, and may be far from a real surface's.", "Nothing tests whether the two crystals would react, or whether this interface could be grown. Other faces, endings or oxygen contents can give very different values."], "caution": "Some of these results are doubtful; see the notes after them.", "substrate": {"formula": "Ba2BiSbO6", "space_group": "R-3", "lattice_lengths_A": [6.066, 6.066, 14.669], "face": "(0001)", "cells_in_the_ending": 2, "outer_planes_before_relaxing": "Bi, Ba₂O₆ at 1.3 Å, Sb₂ at 2.4 Å", "hse06_gap_eV": 2.7, "spin_orbit_coupling_included": true, "bare_ionisation_energy_eV": 4.0, "bare_electron_affinity_eV": 1.3}, "film": {"formula": "ZrO2", "space_group": "Fm-3m", "lattice_lengths_A": [5.081, 5.081, 5.081], "face": "(111)", "cells_in_the_ending": 1, "outer_planes_before_relaxing": "O, Zr at 0.7 Å, O at 1.5 Å, O at 2.9 Å", "hse06_gap_eV": 5.0, "spin_orbit_coupling_included": true, "bare_ionisation_energy_eV": 8.03, "bare_electron_affinity_eV": 3.03}, "fit": "6 cells of ZrO₂(111) on 2 of Ba₂BiSbO₆(0001), with [1-21] along [2-1-10], in 63.7 Å² and 206 atoms; the film is strained by −2.5% and −2.5% in the plane and +3.0% along its normal", "values": {"valence_offset_eV": -4.07, "conduction_offset_eV": -1.78, "work_of_separation_J_per_m2": 0.29, "shortest_distance_across_A": 2.96, "interface_dipole_eV": -0.04, "alignment": "staggered (type II), with the lower conduction edge in ZrO₂ and the higher valence edge in Ba₂BiSbO₆"}, "standard_errors": {}, "definitions": {"valence_offset_eV": "The film's valence edge less the substrate's.", "conduction_offset_eV": "The film's conduction edge less the substrate's.", "work_of_separation_J_per_m2": "The energy to part the interface into two relaxed slabs, with the film still strained.", "shortest_distance_across_A": "The shortest distance between an atom of the substrate and one of the film.", "interface_dipole_eV": "How far joining raises the film's levels against the substrate's, from where a common vacuum level puts them."}, "search": ["the learned potential PET-MAD, with D3's dispersion, relaxed 32 placings, and has a work of separation of 0.59 J/m² for this one", "Ba₂BiSbO₆(0001) is made neutral by a partly filled outer plane, and ends, before relaxing and in 2 cells of its face, in Bi, Ba₂O₆ at 1.3 Å, Sb₂ at 2.4 Å", "ZrO₂ ends, before relaxing and in one cell of its face, in O, Zr at 0.7 Å, O at 1.5 Å, O at 2.9 Å"], "other_endings": [], "bonding": "shortest distance across 2.96 Å (O–Bi, the film's atom first); contacts within 1.17 times their covalent radii and 0.7 Å of both atoms' shortest: Zr–Bi 3.1 per nm² at 3.65 Å", "structure": {"cell_A": [[-3.033, 5.253, 0.0], [-9.099, -5.253, 0.0], [0.0, 0.0, 56.0]], "symbols": "Bi Ba Ba O O O O O O Sb Sb O O O O O O Ba Ba Bi Bi Ba Ba O O O O O O Sb Sb O O O O O O Ba Ba Bi Bi Ba Ba O O O O O O Sb Sb O O O O O O Ba Ba Bi Bi Ba Ba O O O O O O Sb Sb O O O O O O Ba Ba Bi O Zr O O Zr O O Zr O O Zr O O Zr O O Zr O O Zr O O Zr O O Zr O O Zr O O Zr O O Zr O O Zr O O Zr O O Zr O O Zr O O Zr O O Zr O O Zr O O Zr O O Zr O O Zr O O Zr O O Zr O O Zr O O Zr O O Zr O O Zr O O Zr O O Zr O O Zr O O Zr O O Zr O O Zr O O Zr O O Zr O O Zr O O Zr O O Zr O O Zr O O Zr O O Zr O", "substrate_atoms": 80, "positions_from_the_learned_potential_A": [[-6.0, 3.46, 7.56], [-11.79, 0.14, 8.63], [-6.41, -0.22, 8.74], [-7.52, -2.72, 8.8], [-8.94, 0.16, 8.72], [-4.63, -2.33, 8.67], [-4.8, 2.13, 8.6], [-2.55, -0.09, 8.64], [-1.92, 2.81, 8.65], [-6.06, -3.49, 9.79], [-3.05, 1.73, 9.74], [-7.53, 1.17, 10.9], [-6.2, -1.9, 11.01], [-10.37, 0.75, 10.99], [-1.51, 1.13, 10.89], [-3.39, 3.28, 10.96], [-4.29, 0.62, 10.79], [-6.06, 3.5, 11.12], [-9.16, -1.79, 10.79], [-12.13, -0.0, 12.25], [-6.08, -0.02, 12.28], [-9.1, 1.75, 13.47], [-3.03, 1.75, 13.47], [-4.57, -1.2, 13.55], [-5.78, 1.89, 13.55], [-1.78, -0.7, 13.55], [-10.64, -1.2, 13.55], [-8.81, -3.36, 13.55], [-7.85, -0.7, 13.55], [-6.07, 3.5, 14.7], [-9.1, -1.75, 14.7], [-4.53, 2.95, 15.85], [-3.32, -0.14, 15.85], [-7.32, 2.45, 15.85], [-7.56, -2.31, 15.85], [-9.39, -0.14, 15.85], [-10.35, -2.8, 15.85], [-3.03, 5.25, 15.93], [-6.07, -0.0, 15.93], [-9.1, 1.75, 17.14], [-3.03, 1.75, 17.14], [-6.07, 3.5, 18.36], [-9.1, -1.75, 18.36], [-1.54, 0.56, 18.44], [-2.75, 3.64, 18.44], [-7.85, -4.2, 18.44], [-7.6, 0.56, 18.44], [-5.78, -1.61, 18.44], [-4.82, 1.05, 18.44], [-0.0, -0.0, 19.59], [-6.07, -0.0, 19.59], [-10.59, -0.56, 20.74], [-9.39, -3.64, 20.74], [-4.28, 4.2, 20.74], [-4.53, -0.56, 20.74], [-6.35, 1.61, 20.74], [-7.32, -1.05, 20.74], [-9.1, 1.75, 20.82], [-3.03, 1.75, 20.82], [-3.04, -1.73, 22.09], [-9.1, -1.76, 22.1], [-12.09, 0.0, 23.49], [-6.06, 0.03, 23.11], [-7.63, -3.0, 23.31], [-8.72, 0.21, 23.24], [-4.93, -2.38, 23.26], [-4.6, 2.37, 23.41], [-2.87, 0.2, 23.21], [-1.77, 2.78, 23.32], [-6.06, -3.48, 24.48], [-3.05, 1.73, 24.49], [-7.29, 1.48, 25.47], [-6.6, -1.7, 25.47], [-10.14, 0.64, 25.6], [-1.57, 0.96, 25.49], [-3.19, 3.31, 25.61], [-4.41, 0.52, 25.53], [-2.6, -1.48, 25.88], [-9.5, -1.92, 25.86], [-6.18, 0.04, 26.56], [-6.08, 0.08, 48.44], [-7.1, 1.83, 47.6], [-8.11, 0.08, 46.82], [-7.1, 1.83, 45.4], [-8.11, 0.08, 44.62], [-6.09, 0.08, 43.85], [-8.11, 0.08, 42.38], [-6.09, 0.08, 41.61], [-7.1, 1.83, 40.83], [-6.09, 0.08, 39.36], [-7.1, 1.83, 38.59], [-8.11, 0.08, 37.81], [-7.1, 1.83, 36.34], [-8.11, 0.08, 35.56], [-6.09, 0.08, 34.79], [-8.11, 0.07, 33.3], [-6.09, 0.07, 32.58], [-7.11, 1.82, 31.77], [-6.08, 0.08, 30.31], [-7.09, 1.85, 29.63], [-8.12, 0.03, 28.7], [-9.12, -1.67, 48.44], [-10.13, 0.08, 47.6], [-11.14, -1.67, 46.82], [-10.13, 0.08, 45.4], [-11.14, -1.67, 44.62], [-9.12, -1.67, 43.85], [-11.14, -1.68, 42.38], [-9.12, -1.68, 41.61], [-10.13, 0.08, 40.83], [-9.12, -1.68, 39.36], [-10.13, 0.08, 38.59], [-11.14, -1.68, 37.81], [-10.13, 0.08, 36.34], [-11.14, -1.68, 35.56], [-9.12, -1.68, 34.79], [-11.13, -1.67, 33.3], [-9.13, -1.67, 32.58], [-10.14, 0.09, 31.74], [-9.12, -1.67, 30.36], [-10.14, 0.08, 29.55], [-11.06, -1.68, 28.69], [-6.08, -3.42, 48.44], [-7.1, -1.67, 47.6], [-8.11, -3.42, 46.82], [-7.1, -1.67, 45.4], [-8.11, -3.43, 44.62], [-6.09, -3.42, 43.85], [-8.11, -3.43, 42.38], [-6.09, -3.43, 41.61], [-7.1, -1.68, 40.83], [-6.09, -3.43, 39.36], [-7.1, -1.68, 38.59], [-8.11, -3.43, 37.81], [-7.1, -1.68, 36.34], [-8.11, -3.43, 35.56], [-6.09, -3.43, 34.79], [-8.11, -3.42, 33.3], [-6.09, -3.44, 32.58], [-7.09, -1.68, 31.77], [-6.08, -3.42, 30.3], [-7.13, -1.69, 29.64], [-8.15, -3.38, 28.71], [-3.05, 1.83, 48.44], [-4.07, 3.58, 47.6], [-5.07, 1.83, 46.82], [-4.06, 3.58, 45.4], [-5.08, 1.83, 44.62], [-3.05, 1.83, 43.85], [-5.08, 1.83, 42.38], [-3.05, 1.83, 41.61], [-4.06, 3.58, 40.83], [-3.05, 1.83, 39.36], [-4.06, 3.58, 38.59], [-5.07, 1.83, 37.81], [-4.06, 3.58, 36.34], [-5.07, 1.83, 35.56], [-3.05, 1.83, 34.79], [-5.08, 1.83, 33.3], [-3.05, 1.83, 32.58], [-4.04, 3.57, 31.75], [-3.05, 1.82, 30.29], [-4.06, 3.57, 29.58], [-5.12, 1.88, 28.67], [-9.12, -5.17, 48.44], [-10.13, -3.42, 47.6], [-2.04, 0.08, 46.82], [-10.13, -3.42, 45.4], [-2.04, 0.08, 44.62], [-9.12, -5.17, 43.85], [-2.04, 0.08, 42.38], [-9.12, -5.18, 41.61], [-10.13, -3.43, 40.83], [-9.12, -5.18, 39.36], [-10.13, -3.43, 38.59], [-2.04, 0.08, 37.81], [-10.13, -3.43, 36.34], [-2.04, 0.08, 35.56], [-9.12, -5.18, 34.79], [-2.04, 0.07, 33.3], [-9.12, -5.18, 32.57], [-10.14, -3.44, 31.75], [-9.12, -5.19, 30.3], [-10.12, -3.43, 29.59], [-2.07, -0.01, 28.7], [-3.05, -1.67, 48.44], [-4.07, 0.08, 47.6], [-5.07, -1.67, 46.82], [-4.06, 0.08, 45.4], [-5.08, -1.67, 44.62], [-3.05, -1.67, 43.85], [-5.08, -1.68, 42.38], [-3.05, -1.68, 41.61], [-4.06, 0.08, 40.83], [-3.05, -1.68, 39.36], [-4.06, 0.08, 38.59], [-5.07, -1.68, 37.81], [-4.06, 0.08, 36.34], [-5.07, -1.68, 35.56], [-3.05, -1.68, 34.79], [-5.07, -1.68, 33.3], [-3.05, -1.68, 32.59], [-4.06, 0.08, 31.77], [-3.04, -1.68, 30.38], [-4.04, 0.05, 29.63], [-5.01, -1.66, 28.7]], "relaxed_positions_A": [[-6.0, 3.46, 7.56], [-11.79, 0.14, 8.63], [-6.41, -0.22, 8.74], [-7.52, -2.72, 8.8], [-8.94, 0.16, 8.72], [-4.63, -2.33, 8.67], [-4.8, 2.13, 8.6], [-2.55, -0.09, 8.64], [-1.92, 2.81, 8.65], [-6.06, -3.49, 9.79], [-3.05, 1.73, 9.74], [-7.53, 1.17, 10.9], [-6.2, -1.9, 11.01], [-10.37, 0.75, 10.99], [-1.51, 1.13, 10.89], [-3.39, 3.28, 10.96], [-4.29, 0.62, 10.79], [-6.06, 3.5, 11.12], [-9.16, -1.79, 10.79], [-12.13, -0.0, 12.25], [-6.08, -0.02, 12.28], [-9.1, 1.75, 13.47], [-3.03, 1.75, 13.47], [-4.57, -1.2, 13.55], [-5.78, 1.89, 13.55], [-1.78, -0.7, 13.55], [-10.64, -1.2, 13.55], [-8.81, -3.36, 13.55], [-7.85, -0.7, 13.55], [-6.07, 3.5, 14.7], [-9.1, -1.75, 14.7], [-4.53, 2.95, 15.85], [-3.32, -0.14, 15.85], [-7.32, 2.45, 15.85], [-7.56, -2.31, 15.85], [-9.39, -0.14, 15.85], [-10.35, -2.8, 15.85], [-3.03, 5.25, 15.93], [-6.07, 0.0, 15.93], [-9.1, 1.75, 17.14], [-3.03, 1.75, 17.14], [-6.07, 3.5, 18.36], [-9.1, -1.75, 18.36], [-1.54, 0.56, 18.44], [-2.75, 3.64, 18.44], [-7.85, -4.2, 18.44], [-7.6, 0.56, 18.44], [-5.78, -1.61, 18.44], [-4.82, 1.05, 18.44], [0.0, 0.0, 19.59], [-6.07, 0.0, 19.59], [-10.59, -0.56, 20.74], [-9.39, -3.64, 20.74], [-4.28, 4.2, 20.74], [-4.53, -0.56, 20.74], [-6.35, 1.61, 20.74], [-7.32, -1.05, 20.74], [-9.1, 1.75, 20.82], [-3.03, 1.75, 20.82], [-3.03, -1.73, 22.03], [-9.11, -1.77, 22.04], [-12.11, 0.0, 23.46], [-6.07, 0.03, 23.11], [-7.67, -2.99, 23.42], [-8.79, 0.14, 23.37], [-4.93, -2.42, 23.29], [-4.59, 2.37, 23.41], [-2.89, 0.15, 23.29], [-1.76, 2.76, 23.3], [-6.07, -3.49, 24.51], [-3.03, 1.75, 24.5], [-7.27, 1.46, 25.51], [-6.53, -1.66, 25.5], [-10.1, 0.72, 25.77], [-1.55, 1.0, 25.51], [-3.18, 3.34, 25.61], [-4.4, 0.58, 25.6], [-2.64, -1.5, 25.65], [-9.39, -1.88, 25.63], [-6.15, 0.07, 26.57], [-6.08, 0.08, 48.46], [-7.1, 1.83, 47.62], [-8.1, 0.08, 46.84], [-7.09, 1.83, 45.42], [-8.11, 0.08, 44.64], [-6.08, 0.08, 43.87], [-8.11, 0.08, 42.4], [-6.08, 0.08, 41.63], [-7.09, 1.83, 40.85], [-6.08, 0.08, 39.38], [-7.09, 1.83, 38.61], [-8.11, 0.08, 37.83], [-7.09, 1.83, 36.36], [-8.11, 0.08, 35.59], [-6.08, 0.08, 34.81], [-8.11, 0.08, 33.34], [-6.08, 0.08, 32.56], [-7.1, 1.82, 31.78], [-6.07, 0.07, 30.33], [-7.1, 1.86, 29.61], [-8.15, 0.05, 28.76], [-9.11, -1.67, 48.46], [-10.13, 0.08, 47.62], [-11.14, -1.67, 46.84], [-10.13, 0.08, 45.42], [-11.14, -1.67, 44.64], [-9.12, -1.67, 43.87], [-11.14, -1.67, 42.4], [-9.12, -1.67, 41.63], [-10.13, 0.08, 40.85], [-9.12, -1.67, 39.38], [-10.13, 0.08, 38.61], [-11.14, -1.67, 37.83], [-10.13, 0.08, 36.36], [-11.14, -1.67, 35.59], [-9.12, -1.67, 34.81], [-11.13, -1.67, 33.34], [-9.13, -1.67, 32.55], [-10.13, 0.08, 31.76], [-9.12, -1.68, 30.37], [-10.14, 0.1, 29.49], [-11.09, -1.67, 28.73], [-6.08, -3.42, 48.46], [-7.1, -1.67, 47.62], [-8.1, -3.42, 46.84], [-7.09, -1.67, 45.42], [-8.11, -3.42, 44.64], [-6.08, -3.42, 43.87], [-8.11, -3.42, 42.4], [-6.08, -3.42, 41.63], [-7.09, -1.67, 40.85], [-6.08, -3.42, 39.38], [-7.09, -1.67, 38.61], [-8.11, -3.42, 37.83], [-7.09, -1.67, 36.36], [-8.11, -3.42, 35.59], [-6.08, -3.42, 34.81], [-8.11, -3.42, 33.33], [-6.09, -3.44, 32.56], [-7.1, -1.66, 31.79], [-6.09, -3.41, 30.34], [-7.13, -1.69, 29.63], [-8.13, -3.38, 28.73], [-3.05, 1.83, 48.46], [-4.07, 3.58, 47.62], [-5.07, 1.83, 46.84], [-4.06, 3.58, 45.42], [-5.07, 1.83, 44.64], [-3.05, 1.83, 43.87], [-5.07, 1.83, 42.4], [-3.05, 1.83, 41.63], [-4.06, 3.58, 40.85], [-3.05, 1.83, 39.38], [-4.06, 3.58, 38.61], [-5.07, 1.83, 37.83], [-4.06, 3.58, 36.36], [-5.07, 1.83, 35.59], [-3.05, 1.83, 34.81], [-5.08, 1.84, 33.34], [-3.04, 1.84, 32.56], [-4.04, 3.57, 31.77], [-3.04, 1.82, 30.32], [-4.04, 3.58, 29.54], [-5.09, 1.9, 28.74], [-9.11, -5.17, 48.46], [-10.13, -3.42, 47.62], [-2.04, 0.08, 46.84], [-10.13, -3.42, 45.42], [-2.04, 0.08, 44.64], [-9.12, -5.17, 43.87], [-2.04, 0.08, 42.4], [-9.12, -5.17, 41.63], [-10.13, -3.42, 40.85], [-9.12, -5.17, 39.38], [-10.13, -3.42, 38.61], [-2.04, 0.08, 37.83], [-10.13, -3.42, 36.36], [-2.04, 0.08, 35.59], [-9.12, -5.17, 34.81], [-2.04, 0.07, 33.33], [-9.11, -5.17, 32.54], [-10.14, -3.43, 31.77], [-9.12, -5.17, 30.33], [-10.13, -3.43, 29.56], [-2.06, 0.02, 28.72], [-3.05, -1.67, 48.46], [-4.07, 0.08, 47.62], [-5.07, -1.67, 46.84], [-4.06, 0.08, 45.42], [-5.07, -1.67, 44.64], [-3.05, -1.67, 43.87], [-5.07, -1.67, 42.4], [-3.05, -1.67, 41.63], [-4.06, 0.08, 40.85], [-3.05, -1.67, 39.38], [-4.06, 0.08, 38.61], [-5.07, -1.67, 37.83], [-4.06, 0.08, 36.36], [-5.07, -1.67, 35.59], [-3.05, -1.67, 34.81], [-5.07, -1.68, 33.33], [-3.04, -1.67, 32.57], [-4.07, 0.09, 31.79], [-3.04, -1.67, 30.4], [-4.03, 0.06, 29.61], [-5.0, -1.69, 28.74]], "largest_force_eV_per_A": 0.055}, "notes_on_the_results": {"known_limit": "Our DFT code often warns that a k-mesh, which is shifted off Γ, lacks the crystal's symmetry. For 107 bulk crystals with that warning, the HSE06 gaps were within 0.1 eV of VASP's. Its effect on the slabs is untested. Ba₂BiSbO₆'s gap here, which adds spin–orbit shifts from r²SCAN in VASP to HSE06's edges at a set of k-points, is probably wider than HSE06's own. "}, "run_times": ["structure search with the learned potential PET-MAD and D3 (206 atoms): 482 s on 16 vCPUs (AMD EPYC).", "r²SCAN+rVV10 potentials and edges of a bulk crystal in our DFT code, 2 runs (3 to 10 atoms): 3 to 5 s each on 16 vCPUs (AMD EPYC).", "HSE06 band edges of a bulk crystal in our DFT code, 2 runs (3 to 10 atoms): 7 to 11 s each on 16 vCPUs (Intel Xeon).", "r²SCAN+rVV10 relaxation of a slab in our DFT code, 3 runs (80 to 206 atoms): 120 to 712 s each on 16 vCPUs (AMD EPYC, Intel Xeon).", "r²SCAN+rVV10 single point of a slab in our DFT code, 3 runs (80 to 206 atoms): 40 to 220 s each on 16 vCPUs (AMD EPYC)."]}